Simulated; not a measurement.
{"material": "Pnma NiGe(001) on I4/mmm Ba₂HfS₄(001)", "family": "metals on semiconductors and insulators", "design": {"substrate": "Ba2HfS4", "film": "NiGe", "fit": 1}, "method": "One abrupt interface between two stoichiometric slabs in vacuum, at 0 K, with the film strained to the substrate. Indices are on the axes of each space group's standard setting. Each crystal was relaxed beforehand in r²SCAN+rVV10 in VASP. The learned potential PET-MAD ranked its faces and endings, and with D3 chose the arrangement, and but for magnetic metals and some other magnets set the film's thinning and inner displacements and each slab's far face, which DFT holds as they are. r²SCAN+rVV10 in our DFT code (PAW, 480 eV, dipole correction) relaxed up to 6 Å on each side of the interface, and the same atoms of each slab alone, for up to three pairs of endings. The values are those of the pair with the highest work of separation less the cost of its two cuts, which is the potential's less what the bare slabs gain in DFT. Band edges are those of the unstrained bulk crystals in HSE06, plus any spin–orbit shift from r²SCAN in VASP, lined up by the atoms' potentials in each slab's middle, and followed to the interface along any field there.", "check_against_measurements": {"summary": "The barriers were compared with published measurements on 249 pairs, whatever face was measured and with a pair's two barriers related by its measured gap, and were 0.45 eV off for electrons and 0.53 for holes (root mean square), with the largest misses on wide gaps. Their differences between two substrates under one metal beat predicting none, though for electrons only narrowly without the gaps of over 5 eV, but those between two metals on one substrate didn't: they were 0.44 eV off against 0.38, though 70% of those measured at 0.2 eV or more had the right sign. The works were compared with those of 62 pairs, mostly from liquid drops on ceramics or glass and then raised by 28% (the median by which the solid metals' calculated surface energies exceed their liquids' measured surface tensions), and were 0.76 J/m² too high on average, most of all on nitrides, SiC and diamond, and their differences were worse than predicting none (1.04 against 0.54 J/m²). The dipole is unchecked. Where two metals' barriers were calculated to differ by 0.65 eV or more, the measured difference was typically a third of that, so a ranking of metals is the calculation's, and may not hold in real contacts. The 25 electron barriers that were calculated at 0.6 eV or less, with 1.5 eV or more for holes, were 0.5 eV too low on average. About a fifth of the library was added after this comparison: most of its magnets, ordered alloys and semimetals, every crystal of over 24 atoms, and those with Pr, Nd or a noble gas. Eleven electron barriers with those metals, seven of them Cr's, were then 0.77 eV off, or 0.43 without Cr on BN, which was 2.2 eV too low. Three more were stopped unfinished.", "properties": {"electron barrier": {"bar": "missed, with an error in a change of substrate of 0.63 eV, against a bar of 0.40 and 1.31 for predicting no change", "least_change_taken_as_resolved": "0.65 eV"}, "hole barrier": {"bar": "missed, with an error in a change of substrate of 0.80 eV, against a bar of 0.40 and 1.71 for predicting no change", "least_change_taken_as_resolved": "0.8 eV"}}, "failed": {"a barrier's change between two metals on one substrate": "an error of 0.44 eV, against a bar of 0.40 and 0.38 for predicting no change", "work of separation": "an error in a change of 1.04 J/m², against a bar of 0.45 and 0.54 for predicting no change"}}, "known_limit": "Against measurements of liquid metals on crystals with a gap, this method's works of separation did worse than predicting no change. They are those of ideal, clean faces, and can be many times the measured ones, above all on diamond, SiC and nitrides. Our DFT code often warns that a k-mesh, which is shifted off Γ, lacks the crystal's symmetry. For 107 bulk crystals with that warning, the HSE06 gaps were within 0.1 eV of VASP's. Its effect on the slabs is untested.", "warnings": ["Nothing tests how far the two crystals would react in time, or whether this interface could be grown. Other faces, endings or oxygen contents can give very different values."], "caution": "Some of these results are doubtful; see the notes after them.", "substrate": {"formula": "Ba2HfS4", "space_group": "I4/mmm", "lattice_lengths_A": [4.922, 4.922, 15.737], "face": "(001)", "cells_in_the_ending": 1, "outer_planes_before_relaxing": "S, Ba at 0.3 Å, HfS₂ at 2.6 Å", "on_the_relaxed_bare_face": "each element's outermost atom lies at a depth of 0.0 Å for S, 0.4 Å for Ba and 2.5 Å for Hf", "hse06_gap_eV": 1.62, "r2scan_rvv10_gap_without_spin_orbit_coupling_eV": 1.15, "spin_orbit_coupling_included": true, "bare_ionisation_energy_eV": 4.9, "bare_electron_affinity_eV": 3.28}, "film": {"formula": "NiGe", "space_group": "Pnma", "lattice_lengths_A": [5.315, 3.426, 5.777], "face": "(001)", "cells_in_the_ending": 1, "outer_planes_before_relaxing": "Ge, Ni at 0.6 Å, Ni at 1.3 Å, Ge at 1.9 Å", "on_the_relaxed_bare_face": "each element's outermost atom lies at a depth of 0.0 Å for Ge and 0.7 Å for Ni", "note": "The lattice lengths are the unstrained crystal's, and the bare levels the strained film's.", "bare_work_function_eV": 4.56}, "fit": "4 cells of NiGe(001) on 3 of Ba₂HfS₄(001), with [010] along [1-10], in 72.7 Å² and 127 atoms; the film is strained by +1.6% and −1.8% in the plane and +0.3% along its normal", "values": {"electron_barrier_eV": -0.25, "hole_barrier_eV": 1.88, "work_of_separation_J_per_m2": 0.72, "shortest_distance_across_A": 2.44, "interface_dipole_eV": 1.54}, "standard_errors": {"electron_barrier_eV": 0.25, "hole_barrier_eV": 0.25, "interface_dipole_eV": 0.25}, "definitions": {"electron_barrier_eV": "The substrate's conduction edge less the Fermi level.", "hole_barrier_eV": "The Fermi level less the substrate's valence edge.", "work_of_separation_J_per_m2": "The energy to part the interface into two relaxed slabs, with the film still strained.", "shortest_distance_across_A": "The shortest distance between an atom of the substrate and one of the film.", "interface_dipole_eV": "How far joining raises the film's levels against the substrate's, from where a common vacuum level puts them.", "standard_errors": "Rough allowances for tied endings, a field in a slab, charge in r²SCAN's bands or a semimetal's gap on the k-mesh. They aren't statistical, and leave out the method's own error."}, "search": ["the learned potential PET-MAD, with D3's dispersion, relaxed 32 placings, and has a work of separation of 0.83 J/m² for this one", "Ba₂HfS₄ ends, before relaxing and in one cell of its face, in S, Ba at 0.3 Å, HfS₂ at 2.6 Å", "NiGe ends, before relaxing and in one cell of its face, in Ge, Ni at 0.6 Å, Ni at 1.3 Å, Ge at 1.9 Å"], "other_endings": [], "bonding": "shortest distance across 2.44 Å (Ge–S, the film's atom first); contacts within 1.17 times their covalent radii and 0.7 Å of both atoms' shortest: Ge–S 2.8 per nm² at 2.44–2.47 Å, Ni–S 1.4 per nm² at 2.48 Å, Ge–Ba 5.5 per nm² at 3.22–3.91 Å, Ni–Ba 5.5 per nm² at 3.23–3.81 Å", "structure": {"cell_A": [[4.922, 4.922, 0.0], [-9.844, 4.922, 0.0], [0.0, 0.0, 48.0]], "symbols": "S Ba Hf S S Ba S S Ba Hf S S Ba S S Ba Hf S S Ba S S Ba Hf S S Ba S S Ba Hf S S Ba S S Ba Hf S S Ba S S Ba Hf S S Ba S S Ba Hf S S Ba S S Ba Hf S S Ba S Ge Ni Ni Ge Ge Ni Ni Ge Ge Ni Ni Ge Ge Ni Ni Ge Ge Ni Ni Ge Ge Ni Ni Ge Ge Ni Ni Ge Ge Ni Ni Ge Ge Ni Ni Ge Ge Ni Ni Ge Ge Ni Ni Ge Ge Ni Ni Ge Ge Ni Ni Ge Ge Ni Ni Ge Ge Ni Ni Ge Ge Ni Ni Ge", "substrate_atoms": 63, "positions_from_the_learned_potential_A": [[-4.93, 4.92, 7.43], [-2.46, 7.38, 7.85], [-4.92, 4.92, 9.95], [-7.38, 4.92, 9.99], [-4.92, 2.46, 9.99], [-2.46, 7.38, 12.23], [-4.92, 4.92, 12.54], [-2.46, 7.38, 15.3], [-4.92, 4.92, 15.62], [-2.46, 7.38, 17.86], [-0.0, 7.38, 17.86], [-7.38, 4.92, 17.86], [-4.92, 4.92, 20.09], [-2.46, 7.38, 20.41], [-4.92, 4.92, 23.17], [-2.46, 7.38, 23.49], [-4.92, 4.94, 25.78], [-2.44, 4.92, 25.77], [-4.92, 7.38, 25.66], [-2.4, 7.32, 28.06], [-4.81, 5.16, 28.35], [-4.93, 9.84, 7.43], [-7.38, 7.38, 7.85], [-4.92, 9.84, 9.95], [2.46, 4.92, 9.99], [-4.92, 7.38, 9.99], [2.46, 2.46, 12.23], [4.92, 4.92, 12.54], [2.46, 2.46, 15.3], [4.92, 4.92, 15.62], [2.46, 2.46, 17.86], [-4.92, 7.38, 17.86], [2.46, 4.92, 17.86], [0.0, 0.0, 20.09], [2.46, 2.46, 20.41], [4.92, 4.92, 23.17], [2.46, 2.46, 23.49], [-4.91, 9.81, 25.64], [-7.38, 4.88, 25.85], [0.03, 2.45, 25.69], [2.48, 2.57, 27.77], [4.67, 4.91, 28.23], [-0.0, 4.92, 7.43], [-2.46, 2.46, 7.85], [0.0, 4.92, 9.95], [-2.46, 4.92, 9.99], [0.0, 2.46, 9.99], [-2.46, 2.46, 12.23], [-0.0, 4.92, 12.54], [-2.46, 2.46, 15.3], [-0.0, 4.92, 15.62], [-2.46, 2.46, 17.86], [-0.0, 2.46, 17.86], [-2.46, 4.92, 17.86], [0.0, 4.92, 20.09], [-2.46, 2.46, 20.41], [-0.0, 4.92, 23.17], [-2.46, 2.46, 23.49], [-0.0, 4.92, 25.62], [2.45, 4.95, 25.63], [-0.0, 7.38, 25.85], [-2.38, 2.41, 27.77], [0.15, 4.71, 28.34], [-0.4, 1.15, 40.57], [2.25, 5.88, 40.02], [4.05, 4.08, 39.47], [-8.4, 4.23, 38.94], [2.9, 5.23, 37.81], [0.31, 0.44, 37.24], [-2.78, 8.46, 36.62], [-5.12, 8.33, 35.98], [-0.39, 1.16, 34.95], [2.19, 5.94, 34.32], [4.01, 4.08, 33.76], [-8.42, 4.25, 33.23], [2.98, 5.11, 31.97], [0.38, 0.57, 31.62], [-2.93, 8.4, 31.01], [-5.14, 8.56, 30.27], [-1.63, 7.3, 40.57], [-3.9, 7.11, 40.02], [-2.1, 5.31, 39.47], [0.21, 5.46, 38.94], [-3.25, 6.46, 37.81], [-0.93, 6.59, 37.24], [0.91, 4.76, 36.62], [-1.43, 4.64, 35.98], [-1.64, 7.32, 34.96], [-4.01, 7.14, 34.35], [-2.12, 5.34, 33.75], [0.22, 5.46, 33.07], [-3.39, 6.48, 32.14], [-1.13, 6.49, 31.48], [1.03, 4.95, 30.76], [-1.23, 4.44, 30.33], [2.06, 3.61, 40.57], [-0.21, 3.42, 40.02], [1.59, 1.62, 39.47], [-5.94, 6.69, 38.94], [0.44, 2.77, 37.81], [2.77, 2.9, 37.24], [-5.25, 5.99, 36.62], [-7.58, 5.87, 35.98], [2.05, 3.61, 34.98], [-0.26, 3.49, 34.29], [1.57, 1.69, 33.69], [-5.96, 6.69, 33.02], [0.39, 2.88, 31.92], [2.69, 2.81, 31.31], [-5.1, 6.13, 30.53], [-7.41, 5.59, 30.41], [-4.09, 4.84, 40.57], [-6.36, 4.65, 40.02], [-4.56, 2.85, 39.47], [-2.25, 2.99, 38.94], [-5.71, 4.0, 37.81], [-3.39, 4.13, 37.24], [-1.55, 2.3, 36.62], [-3.89, 2.18, 35.98], [-4.09, 4.82, 34.98], [-6.39, 4.74, 34.3], [-4.62, 2.87, 33.68], [-2.29, 3.03, 33.18], [-5.71, 4.05, 31.92], [-3.3, 4.28, 31.48], [-1.76, 2.25, 30.99], [-4.11, 2.34, 30.58]], "relaxed_positions_A": [[-4.93, 4.92, 7.43], [-2.46, 7.38, 7.85], [-4.92, 4.92, 9.95], [-7.38, 4.92, 9.99], [-4.92, 2.46, 9.99], [-2.46, 7.38, 12.23], [-4.92, 4.92, 12.54], [-2.46, 7.38, 15.3], [-4.92, 4.92, 15.62], [-2.46, 7.38, 17.86], [0.0, 7.38, 17.86], [-7.38, 4.92, 17.86], [-4.92, 4.92, 20.09], [-2.46, 7.38, 20.41], [-4.92, 4.92, 23.17], [-2.46, 7.38, 23.49], [-4.91, 4.95, 25.83], [-2.44, 4.91, 25.78], [-4.9, 7.39, 25.63], [-2.41, 7.36, 28.07], [-4.82, 5.23, 28.36], [-4.93, 9.84, 7.43], [-7.38, 7.38, 7.85], [-4.92, 9.84, 9.95], [2.46, 4.92, 9.99], [-4.92, 7.38, 9.99], [2.46, 2.46, 12.23], [4.92, 4.92, 12.54], [2.46, 2.46, 15.3], [4.92, 4.92, 15.62], [2.46, 2.46, 17.86], [-4.92, 7.38, 17.86], [2.46, 4.92, 17.86], [0.0, 0.0, 20.09], [2.46, 2.46, 20.41], [4.92, 4.92, 23.17], [2.46, 2.46, 23.49], [-4.91, 9.82, 25.66], [-7.38, 4.9, 25.84], [0.03, 2.44, 25.69], [2.47, 2.56, 27.81], [4.66, 4.86, 28.23], [-0.0, 4.92, 7.43], [-2.46, 2.46, 7.85], [0.0, 4.92, 9.95], [-2.46, 4.92, 9.99], [0.0, 2.46, 9.99], [-2.46, 2.46, 12.23], [0.0, 4.92, 12.54], [-2.46, 2.46, 15.3], [0.0, 4.92, 15.62], [-2.46, 2.46, 17.86], [0.0, 2.46, 17.86], [-2.46, 4.92, 17.86], [0.0, 4.92, 20.09], [-2.46, 2.46, 20.41], [0.0, 4.92, 23.17], [-2.46, 2.46, 23.49], [0.0, 4.92, 25.64], [2.45, 4.95, 25.63], [-0.0, 7.38, 25.87], [-2.39, 2.38, 27.83], [0.14, 4.72, 28.36], [-0.43, 1.14, 40.65], [2.22, 5.87, 40.1], [4.03, 4.07, 39.56], [-8.43, 4.22, 39.03], [2.87, 5.23, 37.89], [0.28, 0.44, 37.32], [-2.81, 8.45, 36.7], [-5.15, 8.32, 36.06], [-0.42, 1.15, 35.04], [2.15, 5.93, 34.4], [4.0, 4.09, 33.85], [-8.43, 4.22, 33.28], [2.99, 5.05, 32.01], [0.4, 0.57, 31.66], [-2.96, 8.35, 31.1], [-5.18, 8.56, 30.35], [-1.66, 7.3, 40.65], [-3.93, 7.11, 40.1], [-2.12, 5.3, 39.56], [0.19, 5.45, 39.03], [-3.28, 6.46, 37.89], [-0.95, 6.59, 37.32], [0.88, 4.76, 36.7], [-1.46, 4.63, 36.06], [-1.67, 7.3, 35.04], [-4.05, 7.13, 34.43], [-2.15, 5.31, 33.83], [0.19, 5.46, 33.15], [-3.42, 6.45, 32.23], [-1.16, 6.46, 31.56], [0.96, 4.98, 30.91], [-1.27, 4.46, 30.38], [2.03, 3.61, 40.65], [-0.24, 3.41, 40.1], [1.57, 1.61, 39.56], [-5.96, 6.68, 39.03], [0.41, 2.76, 37.89], [2.74, 2.9, 37.32], [-5.27, 5.99, 36.7], [-7.61, 5.86, 36.06], [2.04, 3.59, 35.06], [-0.29, 3.5, 34.38], [1.53, 1.66, 33.77], [-6.02, 6.7, 33.06], [0.34, 2.87, 32.01], [2.6, 2.74, 31.31], [-5.13, 6.15, 30.65], [-7.43, 5.5, 30.35], [-4.12, 4.84, 40.65], [-6.39, 4.64, 40.1], [-4.59, 2.84, 39.56], [-2.27, 2.99, 39.03], [-5.74, 4.0, 37.89], [-3.41, 4.13, 37.32], [-1.58, 2.3, 36.7], [-3.92, 2.17, 36.06], [-4.11, 4.8, 35.06], [-6.42, 4.74, 34.39], [-4.65, 2.87, 33.76], [-2.31, 3.01, 33.26], [-5.73, 4.04, 31.98], [-3.32, 4.25, 31.55], [-1.82, 2.23, 31.08], [-4.24, 2.39, 30.46]], "largest_force_eV_per_A": 0.044}, "notes_on_the_results": {"warnings": ["The Fermi level has reached r²SCAN's own conduction band, whose carriers hold it back, so the barriers are less sure. The edges are read just behind the relaxed atoms.", "A negative barrier's size isn't reliable, since the edges were corrected after the charge had settled, and the k-mesh misses the band's extremum. It means that there is little or no barrier, and that the other is about the gap."]}, "run_times": ["structure search with the learned potential PET-MAD and D3 (127 atoms): 226 s on 16 vCPUs (AMD EPYC).", "r²SCAN+rVV10 potentials and edges of a bulk crystal in our DFT code (7 atoms): 10 s on 16 vCPUs (AMD EPYC).", "HSE06 band edges of a bulk crystal in our DFT code (7 atoms): 9 s on 16 vCPUs (AMD EPYC).", "r²SCAN+rVV10 relaxation of a slab in our DFT code, 3 runs (63 to 127 atoms): 108 to 1,563 s each on 16 vCPUs (Intel Xeon).", "r²SCAN+rVV10 single point of a slab in our DFT code (127 atoms): 521 s on 60 vCPUs (Intel Xeon).", "r²SCAN+rVV10 single point of a slab in our DFT code, 2 runs (63 to 64 atoms): 156 to 169 s each on 16 vCPUs (Intel Xeon)."]}